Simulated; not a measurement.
{"subject": "a clean grain boundary", "material": "WC (WC type)", "boundary": "(22-41) twin boundary", "method": "Plane-wave PAW DFT in our DFT code, at 0 K, without vibrations or spin–orbit coupling. The cell is a periodic bicrystal of 68 atoms, with two equivalent boundaries about 12 Å apart. r²SCAN relaxed its atoms (to 0.01 eV/Å, from a shaken start in place of the program's test for saddles) and its third vector, with the other two held at r²SCAN's bulk lattice. The boundary's energy is the bicrystal's excess over the perfect crystal, on the same k-points in the plane. The work of separation is the energy to part one boundary into two faces in the same repeat, so it has no plastic work and no larger reconstruction. The faces are as the cut leaves them, and may keep part of the boundary. r²SCAN relaxed the faces on a coarser mesh, and their energy is on the bicrystal's. The values in PBEsol and RPBE are single points on r²SCAN's structures, scaled evenly to each method's own bulk volume. The bicrystal's mesh has 112 k-points, a Gaussian smearing of 0.15 eV is extrapolated to none, and the smooth cutoff's middle is 450 eV in r²SCAN, 450 eV in PBEsol and 450 eV in RPBE. The search for lower electronic states was on for these energies.", "search": "Potentials only proposed the structures. 2,034 trials, many with annealing, varied the grains' slide and the boundary's number of atoms, in repeats of up to 2 coincidence cells, at the crystal's own composition. Most ran on the learned potential NEP89, and the learned potential PET-MAD ranked the best. The first two searches, which were independent, ended on the same energy. r²SCAN relaxed 5 candidates, and this is the lowest that ended soundly, or the simplest within 0.003 J/m² plus 0.7% of it. The cut is the weakest that the potential found among 58 flat and wavy ones, with the two weakest compared in r²SCAN.", "lab_check": "Our energies of conducting compounds' boundaries have no lab check, as we found no usable measurement.", "our_tests": "These are of samples from all our crystals. Of 62 boundaries searched again, about three times as long and from other seeds, 4 fell by 3 to 5% in energy and no other by over 1%. In 30, grains 1.7 times as thick changed the energy by 1.3% on average (at most 6.5%), and the excess volume by 0.03 Å (10% of its mean). Relaxing 13 again, with no symmetry and the program's own tolerances and test for saddles, left 12 within 0.5%, while one grain of the other transformed. On six, VASP's r²SCAN was within 3% of our DFT code's in the work of separation, and in the energy within 4%, or 0.003 J/m² for a twin of 0.02.", "doubts": ["Its work of separation is an upper bound, as a larger repeat or a further search may find a weaker cut."], "geometry": {"relation": "The upper grain is the lower one turned by 180° about the boundary's normal.", "disorientation_deg": 66, "lower_grain's_directions": {"x": "[1-100]", "y": "[1 1 -2 -12]"}, "r²SCAN_lattice_constants_A": [2.913, 2.913, 2.836], "in_series": ["twins by 180° on planes through [1-100], at 151° (twice the plane's angle to (0001))", "twins by 180° about the boundary's normal"]}, "boundary_energy_J_m2": {"r²SCAN": 4.178, "PBEsol": 4.205, "RPBE": 3.84}, "work_of_separation_J_m2": {"r²SCAN": 4.48, "PBEsol": 4.81, "RPBE": 3.73}, "agreement": "The methods agree on the sign of the boundary's energy, and span 9% of r²SCAN's value. The methods agree on the sign of the work of separation, and span 24% of r²SCAN's value.", "r²SCAN_plain_faces": {"about": "r²SCAN relaxed the perfect crystal's slab, 14 Å thick or more and in its smallest repeat, at the flat cut on this plane that the potential found weakest. Where the grains' planes differ, it's the mean of their two slabs. The work to those faces is the work of that cleaving less the boundary's energy.", "work_of_cleaving_the_perfect_crystal_J_m2": 8.65, "work_of_separation_to_those_faces_J_m2": 4.47}, "r²SCAN_form": {"about": "A bond joins unlike atoms within 2.75 Å, so any between like atoms go uncounted. An atom is disturbed if its nearest shells, of twelve or more atoms, lie, as a root mean square, over a tenth of the shortest bond from their places in either grain. A hole's radius is the distance from its middle to the nearest nucleus. Counts are for one boundary.", "excess_volume_A3_per_A2": 0.27, "repeat_in_coincidence_cells": 1, "repeat's_area_A2": 29.5, "the_boundary's_plane_is": "no mirror or glide plane", "disturbed_atoms_per_nm2": 54.2, "net_bonds_missing_per_nm2": 13.5, "bonds_cut_in_separation_per_nm2": 20.3, "shortest_distances_A": {"bicrystal": {"C–C": 2.46, "C–W": 2.02, "W–W": 2.67}, "bulk": {"C–C": 2.84, "C–W": 2.2, "W–W": 2.84}}, "roomiest_hole's_radius_A": {"bicrystal": 2.08, "bulk": 1.82}}, "r²SCAN_sites": {"about": "The 12 most disturbed of the boundary's unlike sites, and then the bulk's.", "columns": ["element", "height_over_the_boundary_A", "in_each_repeat", "bonds", "shortest_bond_A", "mean_bond_A", "voronoi_volume_A3", "bader_charge_e"], "rows": [["W", 0.22, 1, 5, 2.02, 2.27, 12.5, 1.13], ["C", 0.63, 1, 5, 2.09, 2.17, 11.0, -1.37], ["W", 0.89, 1, 5, 2.09, 2.15, 11.1, 1.5], ["C", -1.4, 1, 5, 2.02, 2.08, 9.6, -1.41], ["C", 1.18, 1, 6, 2.11, 2.25, 11.0, -1.46], ["C", -0.46, 1, 5, 2.09, 2.25, 12.1, -1.3], ["W", -0.88, 1, 5, 2.08, 2.19, 11.0, 1.13], ["W", -1.35, 1, 6, 2.11, 2.24, 11.7, 1.54], ["W", 1.68, 1, 5, 2.11, 2.15, 10.9, 1.38], ["C", -2.56, 1, 6, 2.17, 2.21, 10.4, -1.48], ["C", 2.0, 1, 6, 2.15, 2.2, 10.5, -1.49], ["W", 2.29, 1, 6, 2.12, 2.2, 10.5, 1.58], ["W", "bulk", null, 6, 2.2, 2.2, 10.4, 1.49], ["C", "bulk", null, 6, 2.2, 2.2, 10.4, -1.49]]}, "r²SCAN_other_forms": [{"repeat_in_coincidence_cells": 1, "boundary_energy_J_m2": 4.269, "excess_volume_A3_per_A2": 0.24}, {"repeat_in_coincidence_cells": 1, "boundary_energy_J_m2": 4.431, "excess_volume_A3_per_A2": 0.4}], "r²SCAN_structure": {"about": "The relaxed bicrystal, in Cartesian Å. One boundary lies at z = 12.26, and the other at about 0.", "cell": [[5.045, 0.0, 0.0], [2.522, 5.855, 0.0], [0.0, 0.0, 24.515]], "atoms": ["W 6.27 3.90 0.22", "C 2.80 2.41 0.63", "W 1.13 1.17 0.89", "C 5.14 5.47 1.18", "W 3.62 4.11 1.68", "C 5.29 2.78 2.00", "W 3.62 1.38 2.29", "C 0.27 0.03 2.63", "W 6.14 4.51 3.01", "C 2.79 3.11 3.39", "W 1.10 1.76 3.73", "C 2.78 0.39 4.05", "W 3.63 4.87 4.43", "C 5.31 3.50 4.78", "W 3.62 2.12 5.13", "C 5.30 0.75 5.48", "W 6.15 5.23 5.83", "C 2.78 3.86 6.19", "W 1.10 2.48 6.54", "C 2.78 1.11 6.89", "W 3.62 5.59 7.24", "C 5.31 4.21 7.60", "W 3.62 2.85 7.96", "C 5.30 1.48 8.28", "W 3.62 0.09 8.64", "C 2.78 4.56 9.03", "W 6.13 3.22 9.38", "C 2.76 1.86 9.69", "W 1.09 0.44 10.03", "C 5.28 4.97 10.38", "C 5.16 2.12 10.85", "W 3.62 3.57 10.91", "W 3.64 0.80 11.37", "C 2.80 5.43 11.80", "W 1.30 1.96 12.48", "C 4.77 3.44 12.89", "W 6.43 4.68 13.15", "C 2.42 0.38 13.44", "W 3.95 1.75 13.94", "C 2.28 3.07 14.25", "W 3.95 4.47 14.55", "C 7.30 5.82 14.89", "W 1.43 1.34 15.27", "C 4.78 2.74 15.65", "W 6.47 4.10 15.99", "C 4.78 5.46 16.31", "W 3.94 0.98 16.69", "C 2.26 2.36 17.04", "W 3.94 3.74 17.39", "C 2.26 5.11 17.74", "W 1.42 0.63 18.09", "C 4.79 2.00 18.44", "W 6.47 3.37 18.80", "C 4.79 4.74 19.14", "W 3.95 0.27 19.50", "C 2.26 1.64 19.85", "W 3.95 3.01 20.22", "C 2.27 4.38 20.53", "W 3.95 5.76 20.89", "C 4.79 1.30 21.28", "W 1.44 2.64 21.64", "C 4.81 3.99 21.95", "W 6.47 5.42 22.29", "C 2.28 0.89 22.64", "C 2.41 3.74 23.11", "W 3.95 2.29 23.16", "W 3.93 5.05 23.63", "C 4.77 0.43 24.06"]}, "run_times": ["search for the boundary's low forms, on the learned potential NEP89 (in LAMMPS) and the learned potential PET-MAD, 2 runs: 601 to 771 s each on 16 vCPUs (Intel Xeon).", "r²SCAN relaxation of the bulk, in our DFT code (2 atoms): 23 s on 16 vCPUs (AMD EPYC).", "r²SCAN relaxation of one form of the boundary, with single points of it and of the perfect crystal, in our DFT code, 3 runs (68 atoms): 368 to 697 s each on 16 vCPUs (Intel Xeon).", "r²SCAN relaxation of one form of the boundary, with single points of it and of the perfect crystal, in our DFT code (140 atoms): 322 s on 32 vCPUs (Intel Xeon).", "r²SCAN relaxation of one form of the boundary, with single points of it and of the perfect crystal, in our DFT code (68 atoms): 27 s on one H100.", "r²SCAN single points of the bicrystal and the perfect crystal, in our DFT code, 3 runs (68 atoms): 27 to 39 s each on one H100.", "search for the weakest cut, on the learned potential PET-MAD (68 atoms): 101 s on 16 vCPUs (AMD EPYC).", "r²SCAN relaxation and single point of the cleaved cell, in our DFT code, 3 runs (40 to 68 atoms): 37 to 38 s each on one H100.", "PBEsol relaxation of the bulk, in our DFT code (2 atoms): 26 s on 16 vCPUs (AMD EPYC).", "PBEsol single points of the bicrystal and the perfect crystal, in our DFT code (68 atoms): 19 s on one H100.", "PBEsol single point of the cleaved cell, in our DFT code (68 atoms): 18 s on one H100.", "RPBE relaxation of the bulk, in our DFT code (2 atoms): 22 s on 16 vCPUs (AMD EPYC).", "RPBE single points of the bicrystal and the perfect crystal, in our DFT code (68 atoms): 21 s on one H100.", "RPBE single point of the cleaved cell, in our DFT code (68 atoms): 21 s on one H100.", "search for the perfect crystal's weakest flat cut, on the learned potential PET-MAD (40 atoms): 40 s on 8 vCPUs (AMD EPYC)."]}